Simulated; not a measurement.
{"film": "amorphous In–Zn oxide (In:Zn = 1:1)", "defect": "one added Cl", "series": "Added Cl atoms in amorphous In–Zn oxide (In:Zn = 1:1), from site to site", "method": "Plane-wave PAW DFT in our DFT code, at the one k-point (¼, ¼, ¼) and at the film's own fixed lattice. r²SCAN found the structures, with the middle of a smooth cutoff at 330 eV in the searches and then at 540 eV. HSE06, DD-PBE0 and HISS are single points at those structures, at 510 eV. DD-PBE0 has 1/ε∞ = 0.248 of exact exchange, by the film's calculated ε∞, and HISS is a double range-separated hybrid. An even number of electrons was relaxed without spin, and then tested for a lower magnetic state in r²SCAN, but not in the hybrids. \"HSE06, relaxed\" is no single point, but has each structure converged again in HSE06. At each charge DFT relaxed starting structures about the site. Where a first round of those gave a form of the wanted sort, with an even number of electrons, a learned potential proposed more. The lowest form of that sort was taken, which needn't be the lowest in the cell. Where hops were searched, it then settled, step by step, into any lower minimum that it reaches with its charge kept, either over less than 0.2 eV or, if that minimum is no hop away, by a way no higher than its lowest hop. The film wasn't annealed about it. Only the ion Cl⁻ was searched, between the film's atoms or in the place of an O that it pushes out. The first starts lay within about 3.5 Å of the chosen O, and were followed wherever they relaxed to. A hop moves the defect by over 1.5 Å, or changes which anions are bonded to each other. It keeps its charge all the way, and in r²SCAN has a barrier back of at least 0.15 eV. Ways on which the charge leaves for a band weren't aimed at, and don't count. A move of under 2.5 Å counts only if the ion both loses a metal and gains one. Changing places with an O was hardly searched. A hop may only cross the void that it's in, and leaving that can take several times as much, so the lowest doesn't show how mobile it is. A hop's barrier is r²SCAN's highest saddle over the start, with no zero-point energy or correction for images. Where it has several, those within 0.1 eV of that one were tested too, and some lower ones, as where its prefactor is large. Its rate adds the waiting time over any of them that lengthens the wait by a quarter or more in some method. An untested one may still be the slowest. A rate is along that one way, and counts no time in any minimum but the start. A hop's end may fall further. A single hop may be undone, so these aren't the activation energies of diffusion. Climbing-image nudged elastic bands (NEBs) ran towards the likeliest neighbouring minima. A saddle was sought at each hump, and any that converged was relaxed down both sides, until saddles, or NEBs with no hump, joined the two ends, or a few rounds had run. The lowest hops found are given, with each sort of end in turn. Rates are from harmonic transition-state theory with quantum modes and no thermal expansion, times Skodje and Truhlar's tunnelling factor for a parabolic barrier. A prefactor is one saddle's rate divided by exp(−barrier/kT), so it includes the zero-point energy, which the barrier leaves out. Every method's rate has r²SCAN's prefactor, in which any other mode within 15 cm⁻¹ of zero counts as 15. The modes are the whole cell's, at the lower cutoff. Structures and charges are r²SCAN's. A way that was still unjoined after a few rounds of NEBs was dropped, unless those put it under every joined hop, in which case more were run. In, Ga and Zn count as bonded to O, F or N within 2.65, 2.35 and 2.5 Å, and to Cl within 0.35 more. Two anions are bonded within 2.1 Å, or 2.3 with Cl. A metal's count of O leaves out an added O₂. Its bond to O is broken or made if it passes that length by 0.15 Å on both sides.", "film's_making": "The film is modelled by 7 cubic, periodic and stoichiometric cells of 162 atoms, with no surface and no hydrogen of their own. A learned potential cooled each from a melt, at 10 K/ps from 1,900 to 700 K, at no pressure. 5 more of this film's cells were dropped for beginning to crystallise. r²SCAN relaxed the cells to zero pressure, though a cube keeps a shear stress of about 1 GPa, and aged them: it put a vacancy (neutral, and +2) or a proton at each O, or a hydride beside each metal atom, relaxed, undid that and relaxed again, and kept any form that was over 0.04 eV lower with no O–O or metal–metal bond. A wider search can still find lower ones. A sputtered or ALD film isn't made so, and its structure may differ.", "known_errors": "At 14 sites of seven such defects in two compositions, r²SCAN's search was repeated with about twice the starts and paths. Two, of F and Cl in an O's place, found lower starts and hadn't ended. Of the others' 14 lowest barriers, eight stayed within 0.05 eV, and six fell, by 3 to 23%, so a lower hop is often missed. Converged again in cells four times as large, in r²SCAN at the lower cutoff, 13 barriers moved by 0.06 eV (root mean square; 4% of their mean), and one of them by about 20%. Another, which moves 26 atoms, didn't converge there. At the same structures, 94 r²SCAN barriers, none of them O₂'s, differed in VASP by 0.05 eV (root mean square; 4% of their mean), and the oxide ion's by 9%. Against the RPA at the same structures, 131 barriers of F, Cl, N₂ and the oxide ion differed by 8% in r²SCAN, 4% in HSE06, 5% in DD-PBE0 and 14% in HISS (root mean squares, over their mean of 1.3 eV). These defects' prefactors weren't tested, and nor was the harmonic approximation.", "lab_check": "We know of no measured barrier or rate that is surely this defect's, so these values are unchecked.", "cell": {"atoms": "In36 Zn36 O90", "side_Å": 12.82, "film's_density_g/cm³": 6.32}, "site": "cell 1, site 97, an O that was chosen at random, apart from its cell's others", "charges": [{"charge": "−1", "start": {"it_is": "a chloride ion", "its_anions": [{"atom": "Cl", "its_metals_(and_how_many_O_each_has)": "Zn at 2.56 Å (4 O), In at 2.62 Å (5 O), In at 2.80 Å (5 O)", "Bader_charge_e": -0.67}]}, "search": "21 relaxations at neighbouring places, 29 NEBs and 24 saddles, some of which may be the same", "hops": [{"hop": "Cl moves to another place", "its_move_Å": 3.42, "its_metals": {"kept": "Zn", "lost": "In2", "gained": "In3Zn"}, "saddles_on_the_way": 5, "film's_change": {"furthest_move": "Cl by 3.42 Å", "move_over_0.5_Å": "1 Cl, 8 O, 4 Zn and 1 In", "bonds_broken": "5 In–O and 8 Zn–O", "bonds_made": "6 In–O and 8 Zn–O"}, "saddle": {"its_unstable_mode_moves_most": "Cl", "its_anions": [{"atom": "Cl", "its_metals_(and_how_many_O_each_has)": "Zn at 2.37 Å (4 O), Zn at 2.40 Å (4 O), In at 2.93 Å (6 O), In at 2.97 Å (5 O), In at 2.99 Å (5 O)", "Bader_charge_e": -0.7}], "atoms_within_3.5_Å_of_the_moving_Cl_xyz": "Cl 0.00 0.00 0.00; Zn -0.45 -0.11 -2.33; Zn 2.09 0.12 1.18; O -2.07 -1.78 0.58; O 0.10 1.79 -2.24; O -2.27 1.68 0.67; O 1.51 -1.48 2.03; In -0.29 -2.45 1.58; In -0.93 2.76 -0.58; In -2.98 0.01 -0.20; O 2.90 0.56 -0.56; O 1.78 2.01 1.48; O -2.33 -0.81 -2.11; O 1.16 -1.17 -2.83", "imaginary_wavenumber_cm⁻¹": 52}, "end": {"it_is": "a chloride ion", "its_anions": [{"atom": "Cl", "its_metals_(and_how_many_O_each_has)": "In at 2.52 Å (4 O), Zn at 2.67 Å (4 O), In at 2.72 Å (5 O), Zn at 2.73 Å (4 O), In at 2.82 Å (5 O)", "Bader_charge_e": -0.66}]}, "end_over_the_start_eV": {"r²SCAN": 0.89, "HSE06": 0.72, "DD-PBE0": 0.72, "HISS": 0.43, "HSE06, relaxed": 0.7}, "barrier_eV": {"r²SCAN": 1.33, "HSE06": 1.23, "DD-PBE0": 1.24, "HISS": 1.08, "HSE06, relaxed": 1.22}, "barrier's_range_across_methods": {"eV": 0.25, "percent_of_their_mean": 20}, "zero-point_change_eV": 0.07, "rates": {"100 °C": {"prefactor_THz": 0.51, "log10_of_the_rate_per_second": {"r²SCAN": -6.2, "HSE06": -4.9, "DD-PBE0": -5.0, "HISS": -2.9, "HSE06, relaxed": -4.8}, "range_in_decades": 3.3}, "250 °C": {"prefactor_THz": 0.72, "log10_of_the_rate_per_second": {"r²SCAN": -0.9, "HSE06": 0.0, "DD-PBE0": 0.0, "HISS": 1.4, "HSE06, relaxed": 0.1}, "range_in_decades": 2.4}, "400 °C": {"prefactor_THz": 0.84, "log10_of_the_rate_per_second": {"r²SCAN": 2.0, "HSE06": 2.7, "DD-PBE0": 2.7, "HISS": 3.8, "HSE06, relaxed": 2.8}, "range_in_decades": 1.8}}, "notes": ["Much of the cell rearranges on the way, so its barrier and prefactor may depend strongly on the cell's size."]}, {"hop": "Cl moves to another place", "its_move_Å": 3.33, "its_metals": {"kept": "In", "lost": "InZn", "gained": "InZn"}, "saddles_on_the_way": 3, "film's_change": {"furthest_move": "Cl by 3.33 Å", "move_over_0.5_Å": "1 Cl, 8 O, 2 Zn and 5 In", "bonds_broken": "9 In–O and 6 Zn–O", "bonds_made": "10 In–O and 4 Zn–O"}, "saddle": {"its_unstable_mode_moves_most": "Cl", "its_anions": [{"atom": "Cl", "its_metals_(and_how_many_O_each_has)": "Zn at 2.30 Å (3 O), In at 2.52 Å (4 O), Zn at 2.73 Å (4 O)", "Bader_charge_e": -0.64}], "atoms_within_3.5_Å_of_the_moving_Cl_xyz": "Cl 0.00 0.00 0.00; Zn 1.55 -0.11 -1.70; In 0.99 -2.06 1.08; O -1.67 0.61 -2.05; O 2.42 -1.21 -0.31; Zn -2.66 0.51 -0.32; O -0.21 0.30 2.76; O -1.94 2.26 0.33; O -2.88 -0.72 1.08; In -1.00 2.56 -1.61; Zn -1.76 -0.85 2.61; In -0.93 2.27 2.15; O 1.20 2.50 2.00", "imaginary_wavenumber_cm⁻¹": 44}, "end": {"it_is": "a chloride ion", "its_anions": [{"atom": "Cl", "its_metals_(and_how_many_O_each_has)": "Zn at 2.46 Å (3 O), In at 2.55 Å (4 O), In at 2.72 Å (5 O)", "Bader_charge_e": -0.68}]}, "end_over_the_start_eV": {"r²SCAN": -0.47, "HSE06": -0.66, "DD-PBE0": -0.66, "HISS": -0.96, "HSE06, relaxed": -0.67}, "barrier_eV": {"r²SCAN": 1.92, "HSE06": 1.94, "DD-PBE0": 1.95, "HISS": 2.03, "HSE06, relaxed": 1.92}, "barrier's_range_across_methods": {"eV": 0.11, "percent_of_their_mean": 5}, "zero-point_change_eV": 0.0, "rates": {"100 °C": {"prefactor_THz": 3.3, "log10_of_the_rate_per_second": {"r²SCAN": -13.4, "HSE06": -13.7, "DD-PBE0": -13.8, "HISS": -14.9, "HSE06, relaxed": -13.4}, "range_in_decades": 1.4}, "250 °C": {"prefactor_THz": 3.4, "log10_of_the_rate_per_second": {"r²SCAN": -6.0, "HSE06": -6.2, "DD-PBE0": -6.2, "HISS": -7.0, "HSE06, relaxed": -6.0}, "range_in_decades": 1.0}, "400 °C": {"prefactor_THz": 3.4, "log10_of_the_rate_per_second": {"r²SCAN": -1.8, "HSE06": -2.0, "DD-PBE0": -2.0, "HISS": -2.6, "HSE06, relaxed": -1.9}, "range_in_decades": 0.8}}, "notes": ["Much of the cell rearranges on the way, so its barrier and prefactor may depend strongly on the cell's size."]}], "barriers_of_the_other_hops_that_were_found,_in_r²SCAN_at_the_lower_cutoff_eV": [2.64, 2.91], "notes": ["r²SCAN's search also met a minimum 0.47 eV under the start, with the defect 3.3 Å away and 16 of the atoms moved by over 0.5 Å. That may be a gain of the film's own."]}], "note_on_the_runs": "A run of rough relaxations has up to four, with the time of all and the steps of the longest.", "run_times": ["rough r²SCAN relaxations of a search, in our DFT code, 6 runs (163 atoms): 101 to 762 s each on 4 vCPUs (AMD EPYC, Intel Xeon).", "rough r²SCAN bands, with their saddles and descents, in our DFT code, 29 runs (163 atoms): 160 to 8,238 s each on 4 vCPUs (AMD EPYC, Intel Xeon).", "r²SCAN saddle search and single point, in our DFT code, 2 runs (163 atoms): 249 to 824 s each on 8 vCPUs (AMD EPYC, Intel Xeon).", "single points in HSE06, DD-PBE0, HISS, with the search for lower states, in our DFT code, 4 runs (163 atoms): 40 to 46 s each on one H100.", "HSE06 saddle search and single point, in our DFT code, 2 runs (163 atoms): 32 to 37 s each on one H100.", "r²SCAN relaxation and single point, in our DFT code, 2 runs (163 atoms): 142 to 154 s each on 8 vCPUs (AMD EPYC).", "HSE06 relaxation and single point, in our DFT code, 2 runs (163 atoms): 22 to 31 s each on one H100.", "the whole cell's rough r²SCAN force constants, by finite differences, in our DFT code, 5 runs (163 atoms): 187 to 249 s each on one H100.", "single points in r²SCAN, HSE06, DD-PBE0, HISS, with the search for lower states, in our DFT code, 3 runs (163 atoms): 39 to 64 s each on one H100."]}